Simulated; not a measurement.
{"formula": "Ba5B4TeO14", "space_group": "P4/mnc", "property": "band gap", "method": {"name": "HSE06, without phonons or spin–orbit coupling, but for the values that name the coupling", "program": "dft", "known_error": "In our tests on crystals other than halides to which it gave 4 to 6 eV, HSE06 missed 14 measured band gaps by 0.4 eV on average, nearly always too narrow, and 28 edges of absorption by as much, either way."}, "notes": ["The change that spin–orbit coupling makes to the gap is from HSE06 made self-consistent with it."], "structure": {"cell": {"a": 7.951, "c": 10.875}, "sites": [["Ba", "2a", 0, 0, 0], ["Ba", "8g", 0.1645, 0.6645, 0.25], ["B", "8h", 0.1494, 0.3721, 0], ["Te", "2b", 0, 0, 0.5], ["O", "4e", 0, 0, 0.3263], ["O", "8h", 0.2525, 0.5219, 0], ["O", "16i", 0.103, 0.3069, 0.1098]], "relaxed_in": "r²SCAN", "starting_structure": "a guess, made by putting other elements into another crystal's structure, and relaxing or resizing it with learned potentials"}, "values": {"band_gap_eV": 4.66, "gap_type": "indirect", "valence_top_at": "M", "conduction_bottom_at": "Γ", "least_direct_gap_eV": 4.73, "least_direct_gap_at": "Γ", "band_gap_with_spin_orbit_eV": 4.66, "least_direct_gap_with_spin_orbit_eV": 4.74}, "ground_state": {"method": "r²SCAN", "program": "dft", "energy_above_hull_meV_per_atom": 0, "band_gap_eV": 3.53, "band_gap_with_spin_orbit_eV": 3.54, "magnetic_order": "none"}, "run_times": {"this_property": ["HSE06 single point with band energies (48 atoms, 8 k-points, bands at 3 k-points): 28 s on 16 vCPUs (AMD EPYC).", "HSE06 single point (48 atoms, 8 k-points): 20 s on 16 vCPUs (AMD EPYC).", "HSE06+SOC single point (48 atoms, 8 k-points): 1.8 min on 32 vCPUs (AMD EPYC).", "Together these used 69 vCPU-minutes."]}}